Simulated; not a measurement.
{"property": "local vibrational modes of a defect", "host": "cubic BN", "formula": "BN", "defect": "C on a site of B", "symbol": "C_B", "charge": "+1", "space_group_of_the_host": "F-43m", "series": ["Local modes of an atom on a site of B in cubic BN", "Local modes of C_B in cubic BN, by charge", "Local modes of C_B(+1) across hosts"], "method": "Every value is calculated by DFT, and not measured, in the plane-wave PAW program VASP 6.6.1, and is in the meta-GGA r²SCAN unless it's under another method's name. The cell has 96 sites, on the lattice of r²SCAN in our DFT code, with one mean-value k-point, a cutoff of 500 eV and the PAW files B_GW, C_GW_new and N_GW_new. Its charge has a uniform background, and its forces no correction for that. Each run began with a rough one in PBEsol, from neutral atoms, whose mismatch in charge can set off a BRMIX warning there. The form and spin that it starts from were the lowest at this charge in HSE06, in a search of many sites, shapes and spins in our DFT code, on an earlier build, in which this charge is stable for some Fermi levels. That leaves out states whose carrier spreads into the host's bands. Such a search misses a lower form in about 4% of cases. r²SCAN relaxed that start, and moved the light atom (C#1) by ±0.02 Å along three axes. The other force constants began as the perfect supercell's in r²SCAN, with guessed springs for new bonds. Those that a local mode needs were then calculated, by further moves along it, until at least 95% of it lay along calculated moves. That analysis is by our own code. To compare methods, the screened hybrid HSE06 and the GGAs PBEsol and RPBE were each set to relax the defect in that cell, and to move one light atom there along its stiffest axis. All keep that one lattice. Each method's own would change its values. There is no dispersion term, spin–orbit coupling, temperature or zero-point expansion of the lattice.", "lab_check": "For modes of heavier atoms, r²SCAN passed a check against 45 measured lines in semiconductors, with none in an oxide. It found no mode for one. Its harmonic values of the rest were 2.0% off on average and 9% at worst, and its changes between defects in one host were 8% off, with the right sign in 269 of the 270 that were over 3%. HSE06 was about 2% off, and PBEsol and RPBE 3 to 4% too low. Over both H and heavier atoms, 45 isotope shifts were 4.6% off. Most of the measured lines were read in abstracts, reviews and tables, and no mode in a gap of the host's bands was among them.", "known_error": "In 95 defects in oxides, nitrides and other crystals with wide gaps, a cell of about twice this size changed local modes by 0.5% on average and 2.6% at most, but for one that relaxed otherwise. A 2×2×2 k-mesh changed those of about 120 defects by 0.2% on average and 3% at most. Harder PAW files at 950 eV changed 115 defects' modes by 0.5% on average and 7% at most. Moving every atom changed three defects' by at most 0.2%. A mode near a band's edge can count as local in one cell and not in another, and one can be missed if it's weakly localised, above all in a gap, or if it lies mostly on a displaced neighbour. Under 1,000 cm⁻¹ HSE06's values, which come from its forces, are now and then rough. ", "definitions": "A local mode here lies outside the perfect crystal's phonon bands (over 1% above their top, or in a gap and 2.5% clear of them), and has at least 30% of its kinetic energy on the light atoms and their neighbours. The defect's other atoms may have modes of their own, which are given apart, and only where they were calculated and lie over 2% above the bands. The point group is that of the atoms within about 3 Å of the defect, to 0.05 Å. Modes that it makes degenerate are given as one, at their mean, since the cell's shape and its k-points can split them, and can lower the point group too. Wavenumbers are harmonic unless they're called anharmonic, and are for each element's commonest isotope. Whether a mode shows in infrared absorption or Raman scattering isn't calculated. A light atom's force constants and own wavenumbers are with every other atom held, along its three principal axes, and aren't lines of a spectrum. Its quartiles are those of the wavenumbers among which its kinetic energy along that axis is shared once all atoms move. Inside the host's bands these are rough, since they rest mostly on the perfect crystal's force constants, and are no sharp lines. A small v is a vacancy.", "structure_in_r²SCAN": {"shape": "One C lies on a 4-fold site of B, with 4 N at 1.50 to 1.51 Å.", "point_group": "Td", "atoms_Å": {"C#1": "0.000 0.000 0.000", "N#2": "-0.868 -0.869 0.869", "N#3": "-0.868 0.868 -0.869", "N#4": "0.873 0.870 0.870", "N#5": "0.873 -0.871 -0.871"}, "largest_force_left_eV/Å": 0.002}, "electrons_in_r²SCAN": {"net_spin_μB": 0, "least_gap_within_one_spin_at_the_k_point_eV": 5.69, "energies_of_other_net_spins_above_it_unrelaxed_eV": {"2 μB": 5.65}}, "top_of_the_host's_phonon_bands_in_r²SCAN": "1312 cm⁻¹, from the force constants of a perfect cell of 216 sites. Those lack the long-range field of the longest longitudinal optical waves, which may lie higher, or in a gap. Without that field a gap among the optical bands can also close, and a mode in it then isn't listed.", "local_modes": "In r²SCAN none was found about C#1, whose motion is shared among the host's own modes, or only weakly localised.", "light_atoms_in_r²SCAN": [{"atom": "C#1", "neighbours_Å": {"N#3": 1.504, "N#2": 1.504, "N#4": 1.508, "N#5": 1.51}, "principal_axes": [{"axis": "0.04 0.70 -0.72", "force_constant_eV/Å²": 40.1, "own_wavenumber_cm⁻¹": 953, "quartiles_cm⁻¹": [720, 970, 1130]}, {"axis": "1.00 0.02 0.07", "force_constant_eV/Å²": 39.8, "own_wavenumber_cm⁻¹": 950, "quartiles_cm⁻¹": [700, 970, 1130]}, {"axis": "0.06 -0.72 -0.69", "force_constant_eV/Å²": 39.2, "own_wavenumber_cm⁻¹": 942, "quartiles_cm⁻¹": [720, 950, 1130]}]}], "own_wavenumber_of_C#1_along_its_stiffest_axis": {"by_method_cm⁻¹": {"r²SCAN": 953, "HSE06": 981, "PBEsol": 944, "RPBE": 943}, "methods'_range_as_%_of_their_mean": 4.0}, "bonds_by_method_Å": {"mean from C#1 to N#3, N#2, N#4 and N#5": {"r²SCAN": 1.507, "HSE06": 1.503, "PBEsol": 1.505, "RPBE": 1.508}}, "host_crystal": {"primitive_cell_Å": ["1.8049 -1.8049 0.0000", "-1.8049 0.0000 -1.8049", "1.8049 1.8049 0.0000"], "supercell_matrices": {"96 sites": [[2, -2, 0], [4, 3, 3], [-2, 1, 3]]}}, "run_times": ["r²SCAN relaxation, force constants and local modes, in VASP, in the small cell (96 atoms): 578 s on 16 vCPUs (AMD EPYC).", "HSE06 relaxation and displacements, in VASP, in the small cell (96 atoms): 446 s on 16 vCPUs (AMD EPYC).", "PBEsol relaxation and displacements, in VASP, in the small cell (96 atoms): 133 s on 16 vCPUs (AMD EPYC).", "RPBE relaxation and displacements, in VASP, in the small cell (96 atoms): 210 s on 16 vCPUs (AMD EPYC).", "r²SCAN single point at another spin, in VASP, in the small cell (96 atoms): 106 s on 16 vCPUs (AMD EPYC)."]}